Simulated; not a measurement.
{"subject": "Diffusion of Mo along the (10-12)[1-210] symmetric tilt boundary of Ru (hcp)", "series": ["Solutes and the host's own atoms diffusing along the (10-12)[1-210] symmetric tilt boundary of Ru (hcp), in which the moving element changes", "Diffusion of Mo along grain boundaries of Ru (hcp), in which the boundary changes", "Diffusion of Mo along the (10-12)[1-210] symmetric tilt boundary of metals, in which the host changes"], "method": "Plane-wave PAW r²SCAN, at a cutoff of 450 eV, with no spin–orbit coupling, zero-point energy, tunnelling or entropy. The periodic cell has 128 sites and one defect, 8.3 Å from its images. Its size is fixed, as are the atoms at its second boundary, 12.7 Å away. The perfect crystal's cell has 96 sites, and meshes that are about as dense. A learned potential proposed the defect's forms and the hops between them, some of several atoms at once, within about 4.5 Å of the boundary. An optimiser of ours then relaxed on r²SCAN's forces the forms that might be lowest, and the forms and saddles of the lowest routes, aiming at 0.03 eV/Å, on 6 k-points and with a Gaussian smearing of 0.25 eV. Those runs had no spin. It passed by those of the host's hops that the potential, corrected by the case's DFT results, put about 0.3 eV or more under their route's top. Hops in which atoms pass from site to site in a ring round the cell were left out. Each relaxed hop was traced from end to end, in steps that move no atom by more than about 1 Å, so a short one may have no points but its ends and its top. No frequencies were calculated. Each energy is a single point on 36 k-points, with a search for lower electronic states, extrapolated from a smearing of 0.15 eV. There the program solves a few k-points and interpolates to the rest, and the search's trials take a coarser mesh. The other methods are such single points on r²SCAN's deciding structures, on 36 k-points, scaled to their own volume of Ru: PBEsol (360 eV, lengths × 0.9954) and RPBE (360 eV, lengths × 1.0116). Lengths, charges and moments are r²SCAN's. A route is a chain of hops that carries Mo on without end, at least partly along the named direction, and its migration barrier is its highest point over that defect's lowest form. A guest and its vacancy or extra atom travel together, within about half the cell's width, so routes on which they part are left out. Each activation energy counts from the lowest state in its own cell, so where the boundary binds the mover it can have a higher one than the crystal and still carry more. An activation energy adds the cost of forming that defect from the lowest state of Mo in the same cell, with the host's atoms taken from or given to the perfect crystal.", "known_errors": "In random cases without a gap, a second search, twice as hard and on another potential, changed the easiest direction's value by 0.03 eV on average (2% of the mean value), and by over 0.1 eV in 4 of 32, and the other direction's by 0.02 eV on average (1% of the mean value), and by over 0.1 eV in 3 of 32. In tests, mostly of metals' grain boundaries, a new search in a cell of about twice the area changed the easiest direction's value by 0.15 eV on average (8% of the mean value), and by over 0.1 eV in 7 of 12, and the other direction's by 0.13 eV on average (6% of the mean value), and by over 0.1 eV in 3 of 11. One ordered boundary or interface at 0 K isn't a real one, which is more disordered and has many routes.", "lab_check": "This sort missed its lab check, of activation energies in metals. Differences between guests in one metal were off by 0.41 eV, or 148% of their measured size. Differences between metals' self-diffusion were off by 0.50 eV, or 54% of their measured size. Most guests' measurements are of the triple product, which includes segregation, and were compared with the route's top over the guest in the perfect crystal. The median of three of our higher-energy boundaries stood for a polycrystal. Each was taken in its easiest direction, though a real polycrystal needs the harder ones too.", "clean_boundary": {"method": "r²SCAN", "crystal": "hcp", "disorientation_deg": 84.59, "energy_J_m2": 0.97, "excess_volume_A": 0.09, "work_of_separation_J_m2": 5.69, "roomiest_hole_radius_A": 1.89, "roomiest_hole_radius_in_the_bulk_A": 1.89, "repeat_in_coincidence_cells": 1, "found_by": "A search of 2,447 trials on interatomic potentials, ranked by the learned PET-MAD, varied the grains' slide, the boundary's number of atoms and its repeat, at the crystal's composition. r²SCAN relaxed the lowest candidates, and this is the lowest of those that ended soundly, or the simplest that ties with it."}, "in_the_perfect_crystal": [{"defect": "Mo on a site", "searched": {"PET-MAD": {"starts": 5, "forms": 1}, "r²SCAN": {"forms": 1}}, "forms": [{"form": "A", "Mo": {"neighbours_A": {"Ru": [2.65, 2.65, 2.65, 2.65, 2.65, 2.65, 2.72, 2.72, 2.72, 2.72, 2.72, 2.72]}, "next_atom_beyond_those_A": 3.78, "Voronoi_volume_A3": 13.7, "from_the_nearest_Ru_site_A": 0.0, "Bader_charge_e": 0.85}, "over_the_lowest_form_eV": {"r²SCAN": 0.0}}], "lowest_form_over_the_lowest_state_of_Mo_here_eV": {"r²SCAN": 0.0, "PBEsol": 0.0, "RPBE": 0.0}}, {"defect": "Mo in place of Ru, with one Ru vacancy", "searched": {"PET-MAD": {"starts": 40, "forms": 15, "paths": 56}, "r²SCAN": {"forms": 11, "paths": 4, "further_tops_looked_at": 10}}, "forms": [{"form": "A", "Mo": {"neighbours_A": {"Ru": [2.64, 2.65, 2.65, 2.66, 2.67, 2.68, 2.69, 2.71, 2.71, 2.72, 2.73, 2.73]}, "next_atom_beyond_those_A": 3.76, "Voronoi_volume_A3": 13.7, "from_the_nearest_Ru_site_A": 0.03, "Bader_charge_e": 0.86}, "emptiest_Ru_site_before_it_was_emptied": {"neighbours_A": {"Ru": [2.64, 2.64, 2.64, 2.64, 2.64, 2.64, 2.7, 2.7, 2.7, 2.7, 2.7, 2.7]}, "next_atom_beyond_those_A": 3.78, "Voronoi_volume_A3": 13.5}, "nearest_atom_to_that_site_now_A": 2.59, "Mo_to_that_A": 5.02, "over_the_lowest_form_eV": {"r²SCAN": 0.0}}, {"form": "B", "Mo": {"neighbours_A": {"Ru": [2.65, 2.65, 2.65, 2.65, 2.65, 2.65, 2.72, 2.72, 2.72, 2.72, 2.74, 2.74]}, "next_atom_beyond_those_A": 3.77, "Voronoi_volume_A3": 13.7, "from_the_nearest_Ru_site_A": 0.0, "Bader_charge_e": 0.87}, "emptiest_Ru_site_before_it_was_emptied": {"neighbours_A": {"Ru": [2.64, 2.64, 2.64, 2.64, 2.64, 2.64, 2.7, 2.7, 2.7, 2.7, 2.7, 2.7]}, "next_atom_beyond_those_A": 3.78, "Voronoi_volume_A3": 13.5}, "nearest_atom_to_that_site_now_A": 2.61, "Mo_to_that_A": 5.41, "over_the_lowest_form_eV": {"r²SCAN": 0.0}}, {"form": "C", "Mo": {"neighbours_A": {"Ru": [2.62, 2.62, 2.63, 2.63, 2.68, 2.69, 2.69, 2.72, 2.72, 2.78, 2.78]}, "next_atom_beyond_those_A": 3.71, "Voronoi_volume_A3": 14.9, "from_the_nearest_Ru_site_A": 0.09, "Bader_charge_e": 0.83}, "emptiest_Ru_site_before_it_was_emptied": {"neighbours_A": {"Ru": [2.64, 2.64, 2.64, 2.64, 2.64, 2.64, 2.7, 2.7, 2.7, 2.7, 2.7, 2.7]}, "next_atom_beyond_those_A": 3.78, "Voronoi_volume_A3": 13.5}, "nearest_atom_to_that_site_now_A": 2.55, "Mo_to_that_A": 2.55, "over_the_lowest_form_eV": {"r²SCAN": 0.02}}, {"form": "D", "Mo": {"neighbours_A": {"Ru": [2.65, 2.65, 2.65, 2.65, 2.65, 2.65, 2.71, 2.72, 2.72, 2.72, 2.72, 2.76]}, "next_atom_beyond_those_A": 3.77, "Voronoi_volume_A3": 13.7, "from_the_nearest_Ru_site_A": 0.01, "Bader_charge_e": 0.85}, "emptiest_Ru_site_before_it_was_emptied": {"neighbours_A": {"Ru": [2.64, 2.64, 2.64, 2.64, 2.64, 2.64, 2.7, 2.7, 2.7, 2.7, 2.7, 2.7]}, "next_atom_beyond_those_A": 3.78, "Voronoi_volume_A3": 13.5}, "nearest_atom_to_that_site_now_A": 2.6, "Mo_to_that_A": 4.65, "over_the_lowest_form_eV": {"r²SCAN": 0.07}}, {"form": "E", "Mo": {"neighbours_A": {"Ru": [2.65, 2.65, 2.65, 2.65, 2.65, 2.65, 2.72, 2.72, 2.72, 2.72, 2.73, 2.73]}, "next_atom_beyond_those_A": 3.78, "Voronoi_volume_A3": 13.7, "from_the_nearest_Ru_site_A": 0.0, "Bader_charge_e": 0.85}, "emptiest_Ru_site_before_it_was_emptied": {"neighbours_A": {"Ru": [2.64, 2.64, 2.64, 2.64, 2.64, 2.64, 2.7, 2.7, 2.7, 2.7, 2.7, 2.7]}, "next_atom_beyond_those_A": 3.78, "Voronoi_volume_A3": 13.5}, "nearest_atom_to_that_site_now_A": 2.61, "Mo_to_that_A": 6.02, "over_the_lowest_form_eV": {"r²SCAN": 0.08}}], "lowest_form_over_the_lowest_state_of_Mo_here_eV": {"r²SCAN": 2.81, "PBEsol": 3.04, "RPBE": 2.65}, "main_hops": [{"hop": 1, "between_forms": ["C", "C"], "atoms_that_move_A": [["Mo", 2.46]], "Mo_at_the_top": {"neighbours_A": {"Ru": [2.44, 2.45, 2.45, 2.45]}, "next_atom_beyond_those_A": 2.99, "Voronoi_volume_A3": 17.3, "Bader_charge_e": 0.84}, "top_over_its_two_ends_eV": {"r²SCAN": [1.59, 1.59]}, "top_over_the_lowest_form_eV": {"r²SCAN": 1.61}}, {"hop": 2, "between_forms": ["C", "D"], "atoms_that_move_A": [["Ru", 2.67]], "Ru_at_the_top": {"neighbours_A": {"Ru": [2.39, 2.44, 2.44, 2.54, 2.8, 2.81, 2.84, 2.84]}, "next_atom_beyond_those_A": 3.45, "Voronoi_volume_A3": 16.7, "Bader_charge_e": 0.08}, "top_over_its_two_ends_eV": {"r²SCAN": [2.31, 2.27]}, "top_over_the_lowest_form_eV": {"r²SCAN": 2.34}}, {"hop": 3, "between_forms": ["E", "B"], "atoms_that_move_A": [["Ru", 2.58]], "Ru_at_the_top": {"neighbours_A": {"Ru": [2.45, 2.45, 2.45, 2.45]}, "next_atom_beyond_those_A": 2.94, "Voronoi_volume_A3": 17.2, "Bader_charge_e": 0.08}, "top_over_its_two_ends_eV": {"r²SCAN": [2.3, 2.37]}, "top_over_the_lowest_form_eV": {"r²SCAN": 2.37}}, {"hop": 4, "between_forms": ["E", "D"], "atoms_that_move_A": [["Ru", 2.68]], "Ru_at_the_top": {"neighbours_A": {"Ru": [2.39, 2.44, 2.44, 2.55, 2.79, 2.81, 2.81, 2.82]}, "next_atom_beyond_those_A": 3.47, "Voronoi_volume_A3": 16.7, "Bader_charge_e": 0.09}, "top_over_its_two_ends_eV": {"r²SCAN": [2.37, 2.38]}, "top_over_the_lowest_form_eV": {"r²SCAN": 2.45}}], "lowest_route_in_any_direction": {"hops_in_a_repeat": 14, "repeat_A": 4.26, "highest_hop": 4, "migration_barrier_eV": {"r²SCAN": 2.45, "PBEsol": 2.52, "RPBE": 2.25}}}, {"defect": "Mo as an interstitial, or on a site beside an interstitial Ru atom", "not_calculated": "The learned potential put this defect's forms, and any routes that it found, over 1 eV above another's."}], "at_the_boundary": [{"defect": "Mo on a site", "searched": {"PET-MAD": {"starts": 22, "forms": 6}, "r²SCAN": {"forms": 3}}, "forms": [{"form": "A", "Mo": {"height_A": 0.0, "neighbours_A": {"Ru": [2.59, 2.69, 2.69, 2.7, 2.7, 2.7, 2.7, 2.92, 2.92, 2.92, 2.93, 2.94, 2.94]}, "next_atom_beyond_those_A": 3.73, "Voronoi_volume_A3": 14.9, "from_the_nearest_Ru_site_A": 0.02, "Bader_charge_e": 0.84}, "over_the_lowest_form_eV": {"r²SCAN": 0.0}}], "lowest_form_over_the_lowest_state_of_Mo_here_eV": {"r²SCAN": 0.0, "PBEsol": 0.0, "RPBE": 0.0}}, {"defect": "Mo in place of Ru, with one Ru vacancy", "searched": {"PET-MAD": {"starts": 122, "forms": 105, "paths": 319}, "r²SCAN": {"forms": 21, "paths": 14, "further_tops_looked_at": 8}}, "forms": [{"form": "A", "Mo": {"height_A": 0.0, "neighbours_A": {"Ru": [2.68, 2.69, 2.75, 2.75, 2.75, 2.76, 2.78, 2.78, 2.78, 2.78, 2.92, 2.92]}, "next_atom_beyond_those_A": 3.69, "Voronoi_volume_A3": 15.5, "from_the_nearest_Ru_site_A": 0.12, "Bader_charge_e": 0.8}, "emptiest_Ru_site_before_it_was_emptied": {"height_A": 0.0, "neighbours_A": {"Ru": [2.53, 2.53, 2.53, 2.53, 2.59, 2.64, 2.64, 2.64, 2.64, 2.7, 2.7]}, "next_atom_beyond_those_A": 3.55, "Voronoi_volume_A3": 12.9}, "nearest_atom_to_that_site_now_A": 2.42, "Mo_to_that_A": 2.47, "over_the_lowest_form_eV": {"r²SCAN": 0.0}}, {"form": "B", "Mo": {"height_A": 0.0, "neighbours_A": {"Ru": [2.59, 2.67, 2.69, 2.7, 2.71, 2.73, 2.74, 2.87, 2.87, 2.9, 2.9, 2.94, 2.94]}, "next_atom_beyond_those_A": 3.74, "Voronoi_volume_A3": 14.8, "from_the_nearest_Ru_site_A": 0.02, "Bader_charge_e": 0.82}, "emptiest_Ru_site_before_it_was_emptied": {"height_A": 0.0, "neighbours_A": {"Ru": [2.53, 2.53, 2.53, 2.53, 2.59, 2.64, 2.64, 2.64, 2.64, 2.7, 2.7]}, "next_atom_beyond_those_A": 3.55, "Voronoi_volume_A3": 12.9}, "nearest_atom_to_that_site_now_A": 2.41, "Mo_to_that_A": 3.73, "over_the_lowest_form_eV": {"r²SCAN": 0.03}}, {"form": "C", "Mo": {"height_A": 0.0, "neighbours_A": {"Ru": [2.61, 2.69, 2.69, 2.69, 2.7, 2.71, 2.71, 2.92, 2.92, 2.92, 2.92, 2.92, 2.92]}, "next_atom_beyond_those_A": 3.73, "Voronoi_volume_A3": 14.9, "from_the_nearest_Ru_site_A": 0.01, "Bader_charge_e": 0.82}, "emptiest_Ru_site_before_it_was_emptied": {"height_A": 0.0, "neighbours_A": {"Ru": [2.53, 2.53, 2.53, 2.53, 2.59, 2.64, 2.64, 2.64, 2.64, 2.7, 2.7]}, "next_atom_beyond_those_A": 3.55, "Voronoi_volume_A3": 12.9}, "nearest_atom_to_that_site_now_A": 2.4, "Mo_to_that_A": 3.74, "over_the_lowest_form_eV": {"r²SCAN": 0.07}}, {"form": "D", "Mo": {"height_A": 1.78, "neighbours_A": {"Ru": [2.49, 2.58, 2.62, 2.68, 2.7, 2.72, 2.74, 2.76, 2.8, 2.82, 2.88]}, "next_atom_beyond_those_A": 3.61, "Voronoi_volume_A3": 15.0, "from_the_nearest_Ru_site_A": 0.19, "Bader_charge_e": 0.83}, "emptiest_Ru_site_before_it_was_emptied": {"height_A": 0.0, "neighbours_A": {"Ru": [2.53, 2.53, 2.53, 2.53, 2.59, 2.64, 2.64, 2.64, 2.64, 2.7, 2.7]}, "next_atom_beyond_those_A": 3.55, "Voronoi_volume_A3": 12.9}, "nearest_atom_to_that_site_now_A": 2.35, "Mo_to_that_A": 2.35, "over_the_lowest_form_eV": {"r²SCAN": 0.12}}, {"form": "E", "Mo": {"height_A": 1.37, "neighbours_A": {"Ru": [2.51, 2.58, 2.65, 2.69, 2.69, 2.69, 2.72, 2.77, 2.82, 2.82, 2.83]}, "next_atom_beyond_those_A": 3.54, "Voronoi_volume_A3": 15.0, "from_the_nearest_Ru_site_A": 0.41, "Bader_charge_e": 0.82}, "emptiest_Ru_site_before_it_was_emptied": {"height_A": 2.92, "neighbours_A": {"Ru": [2.6, 2.6, 2.63, 2.63, 2.63, 2.65, 2.65, 2.7, 2.7, 2.74, 2.74, 2.94]}, "next_atom_beyond_those_A": 3.77, "Voronoi_volume_A3": 13.6}, "nearest_atom_to_that_site_now_A": 2.27, "Mo_to_that_A": 2.34, "over_the_lowest_form_eV": {"r²SCAN": 0.62}}, {"form": "F", "Mo": {"height_A": 0.19, "neighbours_A": {"Ru": [2.45, 2.56, 2.58, 2.59, 2.6, 2.64, 2.67, 2.73, 2.78, 2.87]}, "next_atom_beyond_those_A": 3.35, "Voronoi_volume_A3": 15.0, "from_the_nearest_Ru_site_A": 0.22, "Bader_charge_e": 0.83}, "emptiest_Ru_site_before_it_was_emptied": {"height_A": 1.95, "neighbours_A": {"Ru": [2.53, 2.53, 2.59, 2.6, 2.6, 2.67, 2.67, 2.7, 2.7, 2.81, 2.93, 2.93]}, "next_atom_beyond_those_A": 3.66, "Voronoi_volume_A3": 13.6}, "nearest_atom_to_that_site_now_A": 2.32, "Mo_to_that_A": 2.32, "over_the_lowest_form_eV": {"r²SCAN": 0.67}}, {"form": "G", "Mo": {"height_A": 3.13, "neighbours_A": {"Ru": [2.47, 2.5, 2.54, 2.56, 2.57, 2.61, 2.63, 2.68, 2.73, 2.83]}, "next_atom_beyond_those_A": 3.44, "Voronoi_volume_A3": 13.6, "from_the_nearest_Ru_site_A": 0.31, "Bader_charge_e": 0.8}, "emptiest_Ru_site_before_it_was_emptied": {"height_A": 2.92, "neighbours_A": {"Ru": [2.6, 2.6, 2.63, 2.63, 2.63, 2.65, 2.65, 2.7, 2.7, 2.74, 2.74, 2.94]}, "next_atom_beyond_those_A": 3.77, "Voronoi_volume_A3": 13.6}, "nearest_atom_to_that_site_now_A": 2.28, "Mo_to_that_A": 2.67, "over_the_lowest_form_eV": {"r²SCAN": 0.68}}, {"form": "H", "Mo": {"height_A": 0.25, "neighbours_A": {"Ru": [2.59, 2.59, 2.64, 2.64, 2.64, 2.65, 2.65, 2.72, 2.72, 2.73, 2.73, 2.93]}, "next_atom_beyond_those_A": 3.76, "Voronoi_volume_A3": 13.6, "from_the_nearest_Ru_site_A": 0.34, "Bader_charge_e": 0.84}, "emptiest_Ru_site_before_it_was_emptied": {"height_A": 2.92, "neighbours_A": {"Ru": [2.6, 2.6, 2.63, 2.63, 2.63, 2.65, 2.65, 2.7, 2.7, 2.74, 2.74, 2.94]}, "next_atom_beyond_those_A": 3.77, "Voronoi_volume_A3": 13.6}, "nearest_atom_to_that_site_now_A": 2.28, "Mo_to_that_A": 4.1, "over_the_lowest_form_eV": {"r²SCAN": 0.69}}, {"form": "I", "Mo": {"height_A": 2.86, "neighbours_A": {"Ru": [2.57, 2.58, 2.61, 2.64, 2.65, 2.66, 2.7, 2.76, 2.81, 2.82, 2.96]}, "next_atom_beyond_those_A": 3.7, "Voronoi_volume_A3": 15.2, "from_the_nearest_Ru_site_A": 0.11, "Bader_charge_e": 0.82}, "emptiest_Ru_site_before_it_was_emptied": {"height_A": 1.31, "neighbours_A": {"Ru": [2.62, 2.64, 2.64, 2.65, 2.65, 2.67, 2.67, 2.7, 2.7, 2.71, 2.71, 2.81]}, "next_atom_beyond_those_A": 3.66, "Voronoi_volume_A3": 13.6}, "nearest_atom_to_that_site_now_A": 2.5, "Mo_to_that_A": 2.54, "over_the_lowest_form_eV": {"r²SCAN": 0.91}}, {"form": "J", "Mo": {"height_A": 2.92, "neighbours_A": {"Ru": [2.59, 2.62, 2.63, 2.63, 2.63, 2.63, 2.64, 2.72, 2.74, 2.74, 2.75, 2.95]}, "next_atom_beyond_those_A": 3.75, "Voronoi_volume_A3": 13.6, "from_the_nearest_Ru_site_A": 0.02, "Bader_charge_e": 0.84}, "emptiest_Ru_site_before_it_was_emptied": {"height_A": 1.31, "neighbours_A": {"Ru": [2.62, 2.64, 2.64, 2.65, 2.65, 2.67, 2.67, 2.7, 2.7, 2.71, 2.71, 2.81]}, "next_atom_beyond_those_A": 3.66, "Voronoi_volume_A3": 13.6}, "nearest_atom_to_that_site_now_A": 2.5, "Mo_to_that_A": 4.65, "over_the_lowest_form_eV": {"r²SCAN": 0.93}}], "lowest_form_over_the_lowest_state_of_Mo_here_eV": {"r²SCAN": 1.61, "PBEsol": 1.76, "RPBE": 1.55}, "main_hops": [{"hop": 1, "between_forms": ["F", "D"], "atoms_that_move_A": [["Mo", 2.14]], "Mo_at_the_top": {"height_A": 0.9, "neighbours_A": {"Ru": [2.39, 2.42, 2.51, 2.51]}, "next_atom_beyond_those_A": 2.87, "Voronoi_volume_A3": 16.7, "Bader_charge_e": 0.82}, "top_over_its_two_ends_eV": {"r²SCAN": [0.93, 1.48]}, "top_over_the_lowest_form_eV": {"r²SCAN": 1.61}}, {"hop": 2, "between_forms": ["E", "I"], "atoms_that_move_A": [["Mo", 2.24]], "Mo_at_the_top": {"height_A": 2.07, "neighbours_A": {"Ru": [2.43, 2.44, 2.55, 2.57, 2.58]}, "next_atom_beyond_those_A": 2.99, "Voronoi_volume_A3": 16.9, "Bader_charge_e": 0.83}, "top_over_its_two_ends_eV": {"r²SCAN": [1.58, 1.29]}, "top_over_the_lowest_form_eV": {"r²SCAN": 2.2}}, {"hop": 3, "between_forms": ["one that isn't listed", "D"], "atoms_that_move_A": [["Ru", 2.24]], "Ru_at_the_top": {"height_A": 0.93, "neighbours_A": {"Ru": [2.37, 2.44, 2.53, 2.53]}, "next_atom_beyond_those_A": 2.83, "Voronoi_volume_A3": 16.6, "Bader_charge_e": 0.0}, "top_over_the_lowest_form_eV": {"r²SCAN": 2.21}}, {"hop": 4, "between_forms": ["H", "F"], "atoms_that_move_A": [["Ru", 2.23]], "Ru_at_the_top": {"height_A": 2.17, "neighbours_A": {"Ru": [2.44, 2.46, 2.58, 2.62, 2.62, 3.0], "Mo": [2.79]}, "next_atom_beyond_those_A": 3.12, "Voronoi_volume_A3": 16.9, "Bader_charge_e": -0.02}, "top_over_its_two_ends_eV": {"r²SCAN": [1.58, 1.59]}, "top_over_the_lowest_form_eV": {"r²SCAN": 2.27}}, {"hop": 5, "between_forms": ["one that isn't listed", "one that isn't listed"], "atoms_that_move_A": [["Ru", 2.53]], "Ru_at_the_top": {"height_A": 0.66, "neighbours_A": {"Ru": [2.41, 2.44, 2.5], "Mo": [2.45]}, "next_atom_beyond_those_A": 2.76, "Voronoi_volume_A3": 16.2, "Bader_charge_e": -0.04}, "top_over_the_lowest_form_eV": {"r²SCAN": 2.52}}, {"hop": 6, "between_forms": ["E", "one that isn't listed"], "atoms_that_move_A": [["Ru", 2.34]], "Ru_at_the_top": {"height_A": 2.11, "neighbours_A": {"Mo": [2.38], "Ru": [2.46, 2.56, 2.57, 2.62]}, "next_atom_beyond_those_A": 2.92, "Voronoi_volume_A3": 16.7, "Bader_charge_e": -0.08}, "top_over_the_lowest_form_eV": {"r²SCAN": 2.55}}, {"hop": 7, "between_forms": ["G", "J"], "atoms_that_move_A": [["Ru", 2.31]], "Ru_at_the_top": {"height_A": 2.01, "neighbours_A": {"Ru": [2.43, 2.46, 2.55, 2.57, 2.57]}, "next_atom_beyond_those_A": 2.84, "Voronoi_volume_A3": 16.8, "Bader_charge_e": 0.05}, "top_over_its_two_ends_eV": {"r²SCAN": [1.92, 1.67]}, "top_over_the_lowest_form_eV": {"r²SCAN": 2.6}}], "lowest_route_along_[1-210]": {"hops_in_a_repeat": 6, "repeat_A": {"[1-210]": 2.7, "[10-1-1]": 0.0}, "highest_hop": 4, "migration_barrier_eV": {"r²SCAN": 2.27, "PBEsol": 2.37, "RPBE": 2.08}}, "lowest_route_along_[10-1-1]": {"hops_in_a_repeat": 14, "repeat_A": {"[1-210]": 0.0, "[10-1-1]": 6.33}, "highest_hop": 7, "migration_barrier_eV": {"r²SCAN": 2.6, "PBEsol": 2.75, "RPBE": 2.4}}}, {"defect": "Mo as an interstitial, or on a site beside an interstitial Ru atom", "not_calculated": "The learned potential put this defect's forms, and any routes that it found, over 1 eV above another's."}], "result": {"in the perfect crystal": {"carried_in_r²SCAN_by": "Mo in place of Ru, with one Ru vacancy", "activation_energy_eV": {"r²SCAN": 5.26, "PBEsol": 5.55, "RPBE": 4.9}}, "along [1-210]": {"carried_in_r²SCAN_by": "Mo in place of Ru, with one Ru vacancy", "activation_energy_eV": {"r²SCAN": 3.88, "PBEsol": 4.13, "RPBE": 3.62}}, "along [10-1-1]": {"carried_in_r²SCAN_by": "Mo in place of Ru, with one Ru vacancy", "activation_energy_eV": {"r²SCAN": 4.22, "PBEsol": 4.5, "RPBE": 3.95}}, "segregation_energy_eV_negative_if_bound": {"r²SCAN": -0.26, "PBEsol": -0.29, "RPBE": -0.23}, "easiest_top_over_the_lowest_state_in_the_perfect_crystal_eV": {"r²SCAN": 3.62, "PBEsol": 3.84, "RPBE": 3.4}, "easiest_direction_less_the_perfect_crystal_eV": {"r²SCAN": -1.38, "PBEsol": -1.42, "RPBE": -1.27}, "agreement": "The methods agree on the sign. In r²SCAN, PBEsol and RPBE the activation energy is lower along the boundary. They span 0.15 eV, or 11% of the largest.", "with_the_segregation_energy_counted": {"about": "That difference plus the segregation energy is the change in the activation energy of the flux of Mo, while it's dilute and in equilibrium with the perfect crystal. A strongly bound one soon fills its sites, and then gains less.", "easiest_direction_less_the_perfect_crystal_eV": {"r²SCAN": -1.64, "PBEsol": -1.71, "RPBE": -1.5}, "agreement": "The methods agree on the sign. In r²SCAN, PBEsol and RPBE that flux has a lower activation energy along the boundary. They span 0.21 eV, or 12% of the largest."}, "log10_rates": {"about": "The common logarithm of (kT/h) exp(−E/kT), per second, with that activation energy as E. The prefactor is assumed, and entropies and correlation are left out, so it may be off by a few powers of ten.", "at_100_C": {"easiest direction": {"r²SCAN": -39.5, "PBEsol": -42.9, "RPBE": -36.0, "spread": 6.9}, "perfect crystal": {"r²SCAN": -58.2, "PBEsol": -62.1, "RPBE": -53.3, "spread": 8.8}}, "at_400_C": {"easiest direction": {"r²SCAN": -15.9, "PBEsol": -17.8, "RPBE": -14.0, "spread": 3.8}, "perfect crystal": {"r²SCAN": -26.2, "PBEsol": -28.4, "RPBE": -23.5, "spread": 4.9}}}}, "structures": {"of": "Mo in place of Ru, with one Ru vacancy, at the boundary, relaxed in r²SCAN", "cell_A": [[5.4082, 6.3328, 0.0], [-5.4082, 6.3328, 0.0], [0.0, 0.0, 25.3881]], "boundary_at_z_A": 12.69, "symbols": "Ru Ru Ru Ru Ru Ru Ru Ru Ru Ru Ru Ru Ru Ru Ru Ru Ru Ru Ru Ru Ru Ru Ru Ru Ru Ru Ru Ru Ru Ru Ru Ru Ru Ru Ru Ru Ru Ru Ru Ru Ru Ru Ru Ru Ru Ru Ru Ru Ru Ru Ru Ru Ru Ru Ru Ru Ru Ru Ru Ru Ru Ru Ru Ru Ru Ru Ru Ru Ru Ru Ru Ru Ru Ru Ru Ru Ru Ru Ru Ru Ru Ru Ru Ru Ru Ru Ru Ru Ru Ru Ru Ru Ru Ru Ru Ru Ru Ru Ru Ru Ru Ru Ru Ru Ru Ru Ru Ru Ru Ru Ru Ru Ru Ru Ru Ru Ru Ru Ru Ru Ru Ru Ru Ru Ru Ru Mo", "lowest_form_A": [[-2.7, 10.18, 0.0], [-2.7, 7.59, 0.0], [-1.35, 12.03, 1.31], [-1.35, 9.3, 1.95], [-1.35, 9.3, 23.44], [-1.35, 12.03, 24.08], [0.0, 3.85, 0.0], [0.0, 1.26, 0.0], [1.35, 5.7, 1.31], [1.35, 2.97, 1.95], [1.35, 2.97, 23.44], [1.35, 5.7, 24.08], [0.0, 10.18, 0.0], [0.0, 7.59, 0.0], [1.35, 12.03, 1.31], [1.35, 9.3, 1.95], [1.35, 9.3, 23.44], [1.35, 12.03, 24.08], [2.7, 10.18, 0.0], [2.7, 7.59, 0.0], [4.06, 12.03, 1.31], [4.06, 9.3, 1.95], [4.06, 9.3, 23.44], [4.06, 12.03, 24.08], [-2.7, 7.3, 2.93], [-2.7, 11.05, 3.46], [-1.35, 9.06, 4.55], [-1.35, 6.47, 5.04], [-2.7, 10.78, 6.11], [-2.7, 8.19, 6.65], [-1.34, 12.52, 7.7], [-1.35, 9.93, 8.22], [-2.7, 7.94, 9.3], [-2.7, 11.68, 9.8], [-1.41, 9.67, 10.84], [-1.37, 7.0, 11.4], [-1.37, 7.0, 13.99], [-1.41, 9.67, 14.54], [-2.7, 11.68, 15.59], [-2.7, 7.94, 16.08], [-1.35, 9.93, 17.17], [-1.34, 12.52, 17.69], [-2.7, 8.19, 18.74], [-2.7, 10.78, 19.27], [-1.35, 6.47, 20.35], [-1.35, 9.06, 20.84], [-2.7, 11.05, 21.93], [-2.7, 7.3, 22.45], [0.0, 0.97, 2.93], [0.0, 4.72, 3.46], [1.35, 2.73, 4.55], [1.35, 0.14, 5.04], [0.0, 4.46, 6.1], [0.0, 1.86, 6.64], [1.34, 6.18, 7.7], [1.35, 3.6, 8.22], [0.0, 1.59, 9.27], [0.0, 5.35, 9.83], [1.41, 3.34, 10.84], [1.37, 0.67, 11.4], [-0.02, 2.48, 12.7], [0.02, 5.06, 12.69], [1.37, 0.66, 13.99], [1.41, 3.34, 14.55], [0.0, 5.35, 15.56], [0.0, 1.59, 16.11], [1.35, 3.6, 17.17], [1.34, 6.19, 17.69], [0.0, 1.86, 18.75], [0.0, 4.46, 19.29], [1.35, 0.14, 20.35], [1.35, 2.73, 20.84], [0.0, 4.72, 21.93], [0.0, 0.97, 22.46], [0.0, 7.3, 2.93], [0.0, 11.05, 3.46], [1.35, 9.06, 4.54], [1.35, 6.48, 5.04], [-0.0, 10.79, 6.1], [0.0, 8.2, 6.64], [1.35, 12.52, 7.69], [1.35, 9.92, 8.18], [0.0, 7.92, 9.27], [-0.0, 11.68, 9.83], [1.37, 9.7, 10.75], [1.37, 6.97, 11.38], [0.03, 8.81, 12.7], [-0.02, 11.4, 12.69], [1.37, 6.97, 14.0], [1.37, 9.7, 14.64], [-0.0, 11.68, 15.56], [0.0, 7.92, 16.11], [1.35, 9.92, 17.21], [1.35, 12.52, 17.7], [0.0, 8.2, 18.75], [-0.0, 10.79, 19.29], [1.35, 6.47, 20.35], [1.35, 9.06, 20.85], [0.0, 11.05, 21.93], [0.0, 7.3, 22.46], [2.7, 7.3, 2.93], [2.7, 11.05, 3.46], [4.06, 9.06, 4.54], [4.06, 6.48, 5.04], [2.7, 10.79, 6.09], [2.7, 8.19, 6.64], [4.06, 12.52, 7.69], [4.06, 9.92, 8.18], [2.71, 7.92, 9.26], [2.71, 11.7, 9.79], [4.04, 9.7, 10.75], [4.05, 6.97, 11.38], [2.71, 8.82, 12.69], [2.71, 11.43, 12.69], [4.04, 6.97, 14.0], [4.04, 9.7, 14.64], [2.71, 11.7, 15.6], [2.71, 7.92, 16.12], [4.06, 9.92, 17.21], [4.06, 12.52, 17.7], [2.71, 8.19, 18.75], [2.7, 10.79, 19.29], [4.06, 6.47, 20.35], [4.06, 9.06, 20.85], [2.7, 11.05, 21.93], [2.7, 7.3, 22.46], [-2.7, 11.29, 12.69]], "top_of_the_easiest_route_A": [[-2.7, 10.18, 0.0], [-2.7, 7.59, 0.0], [-1.35, 12.03, 1.31], [-1.35, 9.3, 1.95], [-1.35, 9.3, 23.44], [-1.35, 12.03, 24.08], [0.0, 3.85, 0.0], [0.0, 1.26, 0.0], [1.35, 5.7, 1.31], [1.35, 2.97, 1.95], [1.35, 2.97, 23.44], [1.35, 5.7, 24.08], [0.0, 10.18, 0.0], [0.0, 7.59, 0.0], [1.35, 12.03, 1.31], [1.35, 9.3, 1.95], [1.35, 9.3, 23.44], [1.35, 12.03, 24.08], [2.7, 10.18, 0.0], [2.7, 7.59, 0.0], [4.06, 12.03, 1.31], [4.06, 9.3, 1.95], [4.06, 9.3, 23.44], [4.06, 12.03, 24.08], [-2.7, 7.31, 2.92], [-2.7, 11.06, 3.46], [-1.35, 9.07, 4.54], [-1.34, 6.48, 5.02], [-2.68, 10.8, 6.1], [-2.69, 8.22, 6.63], [-1.37, 12.51, 7.69], [-1.34, 9.94, 8.19], [-2.68, 7.99, 9.31], [-2.08, 10.87, 10.52], [-1.36, 6.87, 11.42], [-2.75, 11.44, 12.95], [-1.38, 6.97, 14.0], [-1.36, 9.65, 14.57], [-2.72, 11.66, 15.62], [-2.72, 7.92, 16.1], [-1.37, 9.93, 17.2], [-1.36, 12.51, 17.71], [-2.71, 8.19, 18.76], [-2.71, 10.78, 19.3], [-1.36, 6.47, 20.35], [-1.36, 9.06, 20.85], [-2.71, 11.05, 21.94], [-2.71, 7.3, 22.46], [0.0, 0.97, 2.93], [0.0, 4.72, 3.45], [1.36, 2.74, 4.54], [1.36, 0.15, 5.03], [0.0, 4.46, 6.09], [0.02, 1.88, 6.64], [1.36, 6.23, 7.72], [1.38, 3.61, 8.18], [-0.01, 1.6, 9.26], [-0.03, 5.36, 9.74], [1.19, 3.35, 10.74], [1.36, 0.6, 11.4], [-0.08, 2.43, 12.68], [-0.0, 5.01, 12.76], [1.35, 0.64, 13.99], [1.36, 3.32, 14.58], [-0.0, 5.33, 15.59], [-0.0, 1.58, 16.13], [1.34, 3.59, 17.2], [1.34, 6.17, 17.71], [-0.01, 1.86, 18.76], [-0.01, 4.45, 19.3], [1.35, 0.14, 20.35], [1.35, 2.73, 20.85], [-0.0, 4.72, 21.94], [-0.0, 0.97, 22.46], [0.0, 7.3, 2.93], [0.01, 11.06, 3.45], [1.36, 9.06, 4.54], [1.36, 6.48, 5.05], [0.01, 10.8, 6.09], [0.0, 8.21, 6.64], [1.39, 12.54, 7.67], [1.37, 9.92, 8.17], [0.02, 7.93, 9.29], [0.07, 11.72, 9.72], [1.38, 9.73, 10.73], [1.4, 6.83, 11.35], [0.01, 8.77, 12.52], [-0.05, 11.37, 12.67], [1.29, 7.02, 14.0], [1.32, 9.66, 14.59], [-0.01, 11.66, 15.59], [-0.02, 7.92, 16.12], [1.34, 9.92, 17.2], [1.34, 12.51, 17.71], [-0.01, 8.19, 18.76], [-0.01, 10.78, 19.3], [1.35, 6.47, 20.35], [1.35, 9.06, 20.85], [-0.0, 11.05, 21.94], [-0.0, 7.3, 22.46], [2.71, 7.3, 2.94], [2.71, 11.05, 3.45], [4.07, 9.07, 4.54], [4.07, 6.48, 5.04], [2.71, 10.8, 6.07], [2.72, 8.18, 6.63], [4.06, 12.53, 7.66], [4.06, 9.93, 8.15], [2.7, 7.89, 9.23], [2.76, 11.71, 9.76], [3.99, 9.69, 10.74], [4.02, 6.92, 11.36], [2.73, 8.78, 12.68], [2.68, 11.37, 12.75], [4.05, 6.99, 14.05], [4.04, 9.67, 14.64], [2.68, 11.67, 15.59], [2.68, 7.92, 16.14], [4.05, 9.91, 17.21], [4.04, 12.51, 17.7], [2.69, 8.18, 18.76], [2.7, 10.79, 19.3], [4.05, 6.46, 20.35], [4.05, 9.06, 20.85], [2.7, 11.05, 21.94], [2.7, 7.3, 22.46], [-2.59, 8.9, 12.44]]}, "run_times": ["search for forms and paths on the learned potential PET-MAD, 15 runs (95 to 128 atoms): 2 to 3,788 s each on 8 vCPUs (AMD EPYC, Intel Xeon).", "search for forms and paths on the learned potential PET-MAD, 2 runs (127 to 129 atoms): 1,402 to 5,773 s each on 16 vCPUs (AMD EPYC, Intel Xeon).", "r²SCAN relaxations of forms, paths and saddles in the DFT code, 59 runs (95 to 128 atoms): 211 to 3,145 s each on 8 vCPUs (AMD EPYC, AMD EPYC 9755, Intel Xeon).", "r²SCAN single point, with a search for lower electronic states, in the DFT code, 18 runs (127 to 128 atoms): 41 to 57 s each on one H100.", "PBEsol stresses of the perfect crystal, for its lattice, in the DFT code (2 atoms): 13 s on 16 vCPUs (AMD EPYC).", "PBEsol single point, with a search for lower electronic states, in the DFT code, 7 runs (127 to 128 atoms): 20 to 27 s each on one H100.", "RPBE stresses of the perfect crystal, for its lattice, in the DFT code (2 atoms): 13 s on 16 vCPUs (AMD EPYC).", "RPBE single point, with a search for lower electronic states, in the DFT code, 7 runs (127 to 128 atoms): 21 to 33 s each on one H100.", "r²SCAN single point, with a search for lower electronic states, in the DFT code (128 atoms): 682 s on 16 vCPUs (AMD EPYC).", "PBEsol single point, with a search for lower electronic states, in the DFT code (128 atoms): 284 s on 16 vCPUs (AMD EPYC).", "RPBE single point, with a search for lower electronic states, in the DFT code (128 atoms): 331 s on 16 vCPUs (AMD EPYC).", "r²SCAN single point, with a search for lower electronic states, in the DFT code, 11 runs (95 to 96 atoms): 617 to 3,116 s each on 8 vCPUs (AMD EPYC, Intel Xeon).", "PBEsol single point, with a search for lower electronic states, in the DFT code, 5 runs (95 to 96 atoms): 238 to 910 s each on 8 vCPUs (AMD EPYC, Intel Xeon).", "RPBE single point, with a search for lower electronic states, in the DFT code, 5 runs (95 to 96 atoms): 251 to 1,050 s each on 8 vCPUs (AMD EPYC, Intel Xeon)."]}